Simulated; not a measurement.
{"formula": "VSe2", "space_group": "P-6m2", "property": "a calculation that gave no result", "of": {"calculation": "a fit to the energies of spin orders", "settings": {"transition": "Curie"}}, "method": {"name": "a fit to the energies of spin orders, for the crystal as relaxed in r²SCAN+rVV10", "program": "The DFT code for the ground state"}, "notes": ["The remaining notes are on the crystal's structure and ground state.", "r²SCAN+rVV10 can choose the wrong magnetic order, or give one to a crystal that really has none."], "caution": "The crystal's structure or ground state is in some doubt; see the notes after the results.", "structure": {"cell": {"a": 3.337, "c": 25.548}, "sites": [["V", "1a", 0, 0, 0], ["V", "1d", "1/3", "2/3", 0.5], ["V", "2g", 0, 0, 0.2498], ["Se", "2g", 0, 0, 0.4381], ["Se", "2h", "1/3", "2/3", 0.0619], ["Se", "2i", "2/3", "1/3", 0.188], ["Se", "2i", "2/3", "1/3", 0.3118]], "relaxed_in": "r²SCAN+rVV10", "starting_structure": "a guess, made by putting other elements into another crystal's structure, and relaxing or resizing it with learned potentials"}, "ground_state": {"method": "r²SCAN+rVV10", "program": "dft", "energy_above_hull_meV_per_atom": 6, "magnetic_order": "ferrimagnetic", "kind_of_order_is_decided_in_this_method": false}, "notes_on_the_results": {"notes": ["The calculation in r²SCAN+rVV10 gave no ordering temperature. The couplings were to be fitted to the energies of collinear orders. 12 runs were made, in cells of up to 24 atoms, of which 7 are left out, for moments that changed their sizes or directions. The k-meshes have 40 to 162 points. That leaves too few to fix the couplings, so there are no values. Spins that turn over or change size with their order don't follow a Heisenberg model.", "The remaining notes are on the crystal's structure and ground state.", "The crystal's relaxation moved far from the starting structure.", "The magnetic order is undecided, since the lowest states are too close to rank with confidence. Its opposed V moments are equal, as in an antiferromagnet, and it counts as ferrimagnetic only because no symmetry relates their sites.", "Calculated moments can open a gap as narrow as this crystal's in one that is really a metal, as r²SCAN's do in TaSe₂, though a real gap may also be wider."]}, "run_times": {"this_calculation": ["r²SCAN+rVV10 single point, 4 runs (12 atoms, 162 k-points, spin-polarised): 31 to 33 s each on 4 vCPUs (AMD EPYC), summing to 2.1 min.", "r²SCAN+rVV10 single point, 12 runs (24 atoms, 40 k-points, spin-polarised): 17 to 37 s each on 16 vCPUs (AMD EPYC), summing to 4.6 min.", "Together these used 82 vCPU-minutes."]}}